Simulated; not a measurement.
{"formula": "Mn2Pd9As", "space_group": "P4/mmm", "property": "Bader charges", "method": {"name": "r²SCAN, with Bader's analysis of the density", "program": "our DFT code", "known_error": "In our tests on over 100 crystals, our DFT code's and VASP's mean charges of an element differed by 0.01 e in the median, and by about 0.3 e at most, in perchlorates, where our DFT code's match a calculation with all the electrons."}, "notes": ["Sites are numbered by element in the order of the structure's list, and are given only where an element's atoms differ by 0.05 e or more.", "A Bader charge is not an oxidation state: in a salt it's usually smaller, and in an alloy it also counts how the atoms share the space.", "Our own script averages the atoms' charges, and gives any maximum of the density on a bond between two like atoms of a non-metal or metalloid to those atoms.", "Electrons between the atoms, as in an electride, count as an atom's unless the density has a maximum there.", "The remaining notes are on the crystal's structure and ground state.", "r²SCAN can give a metal moments that are too large, or that the real one lacks, and can choose the wrong order."], "caution": "The crystal's structure or ground state is in some doubt; see the notes after the results.", "values": {"mean_charges_e": {"Mn": 0.97, "Pd": -0.24, "As": 0.18}, "charges_of_unlike_sites_e": {"Pd1": -0.07, "Pd2": -0.33, "Pd3": -0.32, "Pd4": -0.19}, "mean_basin_volumes_Å3": {"Mn": 10.9, "Pd": 15.8, "As": 15.1}}, "structure": {"cell": {"a": 3.906, "c": 11.729}, "sites": [["Mn", "2g", 0, 0, 0.3359], ["Pd", "1c", 0.5, 0.5, 0], ["Pd", "2e", 0, 0.5, 0.5], ["Pd", "2h", 0.5, 0.5, 0.3329], ["Pd", "4i", 0, 0.5, 0.1666], ["As", "1a", 0, 0, 0]], "relaxed_in": "r²SCAN", "starting_structure": "a guess, made by putting other elements into a known structure and scaling its cell"}, "ground_state": {"method": "r²SCAN", "program": "our DFT code", "energy_above_hull_meV_per_atom": 77, "magnetic_order": "ferromagnetic", "kind_of_order_is_decided_in_this_method": false}, "notes_on_the_results": {"notes": ["The remaining notes are on the crystal's structure and ground state.", "The magnetic order is undecided, since the lowest states are too close to rank with confidence."]}, "run_times": {"this_property": ["Our DFT code, r²SCAN single point with Bader charges (12 atoms, 648 k-points, spin-polarised): 36 s on 16 vCPUs (AMD EPYC)."]}}